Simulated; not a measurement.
{"formula": "CaLa2Sn5", "space_group": "Cmcm", "property": "orbital make-up of the electronic states", "method": {"name": "r²SCAN, with Löwdin's projections of the states", "program": "our DFT code", "known_error": "In our tests on 61 crystals, our DFT code and VASP agreed within 0.05 eV on a centre and 1 point on a share nine times in ten, but another choice of orbitals often changes a share by 10 to 60% of itself, and typically moves a centre by 0.1 eV, or by 0.3 for an early metal's d and 0.7 for a metal's p."}, "notes": ["Our DFT code projects the states on free atoms' orbitals, made orthogonal by Löwdin's method, and our own script averages over energy, so counts and shares are approximate.", "A shell's centre is the mean energy of the middle 80% of its filled states, over all its element's atoms, and its marks are the means around their 10% and 90% points. Its count includes its share of the bonds, so a formally empty shell has one too.", "Energies are from the Fermi level, and states are counted down to −12 eV, or −17 for La 5d, Sn 5s and Sn 5p. A shell may have gaps between its marks, so its centre is a mean and needn't be a level. Weight in a distant band can pull a mark far out, and the centre too.", "Densities of states are of both spins, and are converged to about 5%, except beside narrow peaks and in dips. Those at the Fermi level are averaged over about 0.1 eV, so beside a steep edge they take in its tail.", "The rest of the states lies in shells that aren't named, such as most elements' outer s, or in no orbital, as between the atoms. Most metals' empty p shells aren't projected on, so their neighbours' counts and shares take in part of that weight.", "The empty d shell of Ca is projected on for the shares, and not for the counts.", "The d shells of Ca and La are wide enough to take in part of the neighbours' states, so their weight in the filled states and at the Fermi level can be too high.", "The f shell of La is empty in the free atom, so its count is mixed in from other states, and its weight in the filled states and at the Fermi level depends much on the projection.", "These states are calculated without spin–orbit coupling, which would split Sn 5p."], "values": {"filled_shells": {"La 5d": {"electrons_per_atom": 2.3, "centre_eV": -2.48, "lower_mark_eV": -7.1, "upper_mark_eV": -0.5}, "La 4f": {"electrons_per_atom": 0.2, "centre_eV": -1.44, "lower_mark_eV": -4.5, "upper_mark_eV": -0.2}, "Sn 5s": {"electrons_per_atom": 1.5, "centre_eV": -7.46, "lower_mark_eV": -10.0, "upper_mark_eV": -3.9}, "Sn 5p": {"electrons_per_atom": 2.7, "centre_eV": -2.7, "lower_mark_eV": -6.4, "upper_mark_eV": -0.9}}, "states_at_the_fermi_level_per_eV_per_atom": 0.46, "mean_states_per_eV_per_atom_in_ranges_from_the_fermi_level": {"−1.5 to 0 eV": 0.43, "−0.3 to 0 eV": 0.35, "0 to 0.3 eV": 0.58, "0 to 1.5 eV": 0.74}, "shares_at_the_fermi_level_percent": {"Sn 5p": 43, "La 5d": 30, "La 4f": 8, "Sn 5s": 7, "Ca 3d": 7, "the rest": 5}, "states_at_the_fermi_level_per_eV_per_atom_of_its_element": {"Ca 3d": 0.24, "La 5d": 0.56, "La 4f": 0.14, "Sn 5s": 0.051, "Sn 5p": 0.32}}, "structure": {"cell": {"a": 10.365, "b": 8.498, "c": 10.437}, "sites": [["Ca", "4c", 0, 0.1348, 0.25], ["La", "8e", 0.2962, 0, 0], ["Sn", "4c", 0, 0.5283, 0.25], ["Sn", "8f", 0, 0.1852, 0.5453], ["Sn", "8g", 0.2071, 0.7836, 0.25]], "relaxed_in": "r²SCAN", "starting_structure": "a guess, made by putting other elements into another crystal's structure, and relaxing or resizing it with learned potentials"}, "ground_state": {"method": "r²SCAN", "program": "our DFT code", "energy_above_hull_meV_per_atom": 5, "magnetic_order": "none"}, "notes_on_the_results": {"notes": ["Within 1.5 eV of the Fermi level the density of states, per eV and atom and averaged over about 0.1 eV, is highest (1.36) at the upper end of that range. Within 1.5 eV of the Fermi level it is lowest (0.30) at −0.30 eV."]}, "run_times": {"this_property": ["Our DFT code, r²SCAN single point with density of states, 2 runs (16 atoms, 144 k-points, 700-point k-mesh for the density of states): 54 to 59 s each on 16 vCPUs (AMD EPYC).", "Of these, the runs added for the analysis of the shells (methods run: r²SCAN) used 14 vCPU-minutes.", "Of these, the runs added for the analysis of the Fermi level (methods run: r²SCAN) used 16 vCPU-minutes.", "A calculation may also rest on runs that weren't added for it."]}}